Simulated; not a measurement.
{"formula": "Hf3RhPd2Ga3", "space_group": "P-6", "property": "plasma frequency and Fermi velocity", "method": {"name": "r²SCAN", "program": "The DFT code and BoltzTraP2 26.3.1", "known_error": "In our tests on 28 metals, its plasma frequencies missed the measured ones by 13% in the median and were mostly too high, most of all in the magnets Fe and FeSn, at 1.7 and 2.6 times the measured."}, "notes": ["BoltzTraP2 interpolated the bands from 406 irreducible k-points. The sums over the Fermi surface are at 300 K, without spin–orbit coupling. The plasma frequency is Drude's, unscreened. All electrons are taken to have one mean free path λ, which isn't calculated. Correlations that make electrons heavier are left out."], "caution": "Some of these results are doubtful; see the notes after them.", "structure": {"cell": {"a": 7.235, "c": 3.349}, "sites": [["Hf", "3j", 0.3238, 0.0564, 0], ["Rh", "1b", 0, 0, 0.5], ["Pd", "1c", "1/3", "2/3", 0], ["Pd", "1f", "2/3", "1/3", 0.5], ["Ga", "3k", 0.0595, 0.6629, 0.5]], "relaxed_in": "r²SCAN", "starting_structure": "a guess, made by putting other elements into another crystal's structure, and relaxing or resizing it with learned potentials"}, "values": {"plasma_frequency_eV": 3.14, "rms_fermi_velocity_1e5_m_per_s": 5.39, "resistivity_times_mean_free_path_1e-16_ohm_m2": 28.1, "lowest_plasma_frequency_eV": 0.79, "highest_plasma_frequency_eV": 5.33, "resistivity_times_mean_free_path_along_best_axis_1e-16_ohm_m2": 9.88, "resistivity_times_mean_free_path_along_worst_axis_1e-16_ohm_m2": 349}, "ground_state": {"method": "r²SCAN", "program": "dft", "energy_above_hull_meV_per_atom": 0, "magnetic_order": "none"}, "notes_on_the_results": {"notes": ["The plasma frequency is 0.79 eV in the ab plane and 5.33 along c, with a root mean square of 3.14. On their own k-mesh, these sums have 0.22 states per eV and atom at the Fermi level.", "The resistivity times λ is 349 × 10⁻¹⁶ Ω m² in the ab plane and 9.88 along c, with a harmonic mean of 28.1.", "Its free electrons move almost only along one direction. Such a metal often opens a gap by a Peierls distortion, which needs a larger cell or less symmetry than the relaxation allows."]}, "run_times": {"this_property": ["r²SCAN single point with band energies (9 atoms, 432 k-points, bands at 72 k-points): 31 s on 4 vCPUs (AMD EPYC).", "r²SCAN single point with band energies, 4 runs (9 atoms, 432 k-points): from 15 s (bands at 165 k-points) to 29 s (bands at 406 k-points) on 16 vCPUs (AMD EPYC), summing to 97 s.", "BoltzTraP2, band interpolation and Boltzmann transport, 3 runs (9 atoms, 5 bands): from 3 s (72 irreducible k-points) to 4 s (406 irreducible k-points) on 4 vCPUs (Intel Xeon), summing to 11 s.", "Together these used 29 vCPU-minutes."]}}